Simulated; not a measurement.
{"series": "Adsorption of the methylaluminium chlorides on fluorinated monoclinic HfO₂(001), with 7.6 bridging F per nm²", "what_changes": "the number of Cl", "about": "These values are gathered from the members' own records, and the series may have further members that aren't given here. A pair of members is compared in the methods that have both. The methods disagree on it if two put it in opposite orders, each by more than any stated margin, and it's otherwise too close to tell if one is within that margin. Signs are counted likewise. A percentage is null where the mean size is within the margin. Agreement between methods doesn't show that they're right.", "quantities": [{"quantity": "adsorption energy, in eV", "methods_and_checks": ["Plane-wave PAW DFT, with one adsorbate in a periodic slab's cell. A learned potential proposed the poses, r²SCAN+rVV10 relaxed the best, and the other functionals took its lowest structure, which they relaxed again on metals and left as it was elsewhere, so another form may be lower in them. Each value is for the lowest structure found in which the adsorbate stays whole, counted from the clean slab and the free adsorbate, and is negative for binding. A member that reacted in every start, or in effect in its lowest structure, is missing. Reactions weren't searched for and no barrier was calculated, so a member with no remark on a lower product may be only metastable too. Members can also differ in their cell, as each one's coverage shows, and unlike surfaces in their slab's thickness and in how fully they're ended."], "members": [{"member": "AlMe3", "note": "0.9 per nm²; C bonded to the surface's Hf at 2.45 Å; counted from a metastable form of the clean slab; counted from the monomer, though its vapour can be largely dimers; its class is unchecked against measurements", "r²SCAN+rVV10": -1.77, "rev-vdW-DF2": -1.41, "RPBE-D3": -1.27, "HSE06-D3": -1.84, "ωB97M-V": -1.79}, {"member": "AlMe2Cl", "note": "0.9 per nm²; Cl bonded to the surface's Hf at 2.60 Å; counted from a metastable form of the clean slab; counted from the monomer, though its vapour can be largely dimers; its class is unchecked against measurements", "r²SCAN+rVV10": -2.15, "rev-vdW-DF2": -1.82, "RPBE-D3": -1.63, "HSE06-D3": -2.24, "ωB97M-V": -2.2}, {"member": "AlCl3", "note": "0.9 per nm²; Al bonded to the surface's O at 1.77 Å; counted from a metastable form of the clean slab; counted from the monomer, though its vapour can be largely dimers; its class is unchecked against measurements", "r²SCAN+rVV10": -2.41, "rev-vdW-DF2": -2.02, "RPBE-D3": -1.72, "HSE06-D3": -2.52, "ωB97M-V": -2.48}], "agreement": {"margin": 0.05, "all methods": {"on_each_member's_sign": {"agree": 3, "disagree": 0}, "on_each_pair's_order": {"agree": 3, "disagree": 0}}, "rev-vdW-DF2 against r²SCAN+rVV10": {"on_each_member's_sign": {"agree": 3, "disagree": 0}, "on_each_pair's_order": {"agree": 3, "disagree": 0}, "mean_difference": 0.36, "mean_absolute_difference_as_percent_of_the_mean_size": 17.1, "mean_absolute_difference_in_changes_between_members_as_percent_of_their_mean_size": 9.4}, "RPBE-D3 against r²SCAN+rVV10": {"on_each_member's_sign": {"agree": 3, "disagree": 0}, "on_each_pair's_order": {"agree": 3, "disagree": 0}, "mean_difference": 0.57, "mean_absolute_difference_as_percent_of_the_mean_size": 27.0, "mean_absolute_difference_in_changes_between_members_as_percent_of_their_mean_size": 29.7}, "HSE06-D3 against r²SCAN+rVV10": {"on_each_member's_sign": {"agree": 3, "disagree": 0}, "on_each_pair's_order": {"agree": 3, "disagree": 0}, "mean_difference": -0.09, "mean_absolute_difference_as_percent_of_the_mean_size": 4.3, "mean_absolute_difference_in_changes_between_members_as_percent_of_their_mean_size": 6.2}, "ωB97M-V against r²SCAN+rVV10": {"on_each_member's_sign": {"agree": 3, "disagree": 0}, "on_each_pair's_order": {"agree": 3, "disagree": 0}, "mean_difference": -0.0467, "mean_absolute_difference_as_percent_of_the_mean_size": 2.2, "mean_absolute_difference_in_changes_between_members_as_percent_of_their_mean_size": 7.8}}}]}